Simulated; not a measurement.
{"material": "Cmcm ScGe₂(021) on P-3m1 MgI₂(01-11)", "family": "metals on semiconductors and insulators", "design": {"substrate": "MgI2", "film": "ScGe2", "fit": 1}, "method": "One abrupt interface between two stoichiometric slabs in vacuum, at 0 K, with the film strained to the substrate. Indices are on the axes of each space group's standard setting. Each crystal was relaxed beforehand in r²SCAN+rVV10 in VASP. The learned potential PET-MAD ranked its faces and endings, and with D3 chose the arrangement, and but for magnetic metals and some other magnets set the film's thinning and inner displacements and each slab's far face, which DFT holds as they are. r²SCAN+rVV10 in our DFT code (PAW, 480 eV, dipole correction) relaxed up to 6 Å on each side of the interface, and the same atoms of each slab alone, for up to three pairs of endings. The values are those of the pair with the highest work of separation less the cost of its two cuts, which is the potential's less what the bare slabs gain in DFT. Band edges are those of the unstrained bulk crystals in HSE06, plus any spin–orbit shift from r²SCAN in VASP, lined up by the atoms' potentials in each slab's middle, and followed to the interface along any field there.", "check_against_measurements": {"summary": "The barriers were compared with published measurements on 249 pairs, whatever face was measured and with a pair's two barriers related by its measured gap, and were 0.45 eV off for electrons and 0.53 for holes (root mean square), with the largest misses on wide gaps. Their differences between two substrates under one metal beat predicting none, though for electrons only narrowly without the gaps of over 5 eV, but those between two metals on one substrate didn't: they were 0.44 eV off against 0.38, though 70% of those measured at 0.2 eV or more had the right sign. The works were compared with those of 62 pairs, mostly from liquid drops on ceramics or glass and then raised by 28% (the median by which the solid metals' calculated surface energies exceed their liquids' measured surface tensions), and were 0.76 J/m² too high on average, most of all on nitrides, SiC and diamond, and their differences were worse than predicting none (1.04 against 0.54 J/m²). The dipole is unchecked. Where two metals' barriers were calculated to differ by 0.65 eV or more, the measured difference was typically a third of that, so a ranking of metals is the calculation's, and may not hold in real contacts. The 25 electron barriers that were calculated at 0.6 eV or less, with 1.5 eV or more for holes, were 0.5 eV too low on average. About a fifth of the library was added after this comparison: most of its magnets, ordered alloys and semimetals, every crystal of over 24 atoms, and those with Pr, Nd or a noble gas. Eleven electron barriers with those metals, seven of them Cr's, were then 0.77 eV off, or 0.43 without Cr on BN, which was 2.2 eV too low. Three more were stopped unfinished.", "properties": {"electron barrier": {"bar": "missed, with an error in a change of substrate of 0.63 eV, against a bar of 0.40 and 1.31 for predicting no change", "least_change_taken_as_resolved": "0.65 eV"}, "hole barrier": {"bar": "missed, with an error in a change of substrate of 0.80 eV, against a bar of 0.40 and 1.71 for predicting no change", "least_change_taken_as_resolved": "0.8 eV"}}, "failed": {"a barrier's change between two metals on one substrate": "an error of 0.44 eV, against a bar of 0.40 and 0.38 for predicting no change", "work of separation": "an error in a change of 1.04 J/m², against a bar of 0.45 and 0.54 for predicting no change"}}, "known_limit": "Against measurements of liquid metals on crystals with a gap, this method's works of separation did worse than predicting no change. They are those of ideal, clean faces, and can be many times the measured ones, above all on diamond, SiC and nitrides.", "warnings": ["Nothing tests how far the two crystals would react in time, or whether this interface could be grown. Other faces, endings or oxygen contents can give very different values."], "substrate": {"formula": "MgI2", "space_group": "P-3m1", "lattice_lengths_A": [4.155, 4.155, 6.869], "face": "(01-11)", "cells_in_the_ending": 1, "outer_planes_before_relaxing": "MgI, I at 0.6 Å", "on_the_relaxed_bare_face": "each element's outermost atom lies at a depth of 0.0 Å for I and 0.8 Å for Mg", "hse06_gap_eV": 4.14, "r2scan_rvv10_gap_without_spin_orbit_coupling_eV": 4.08, "spin_orbit_coupling_included": true, "bare_ionisation_energy_eV": 6.65, "bare_electron_affinity_eV": 2.51}, "film": {"formula": "ScGe2", "space_group": "Cmcm", "lattice_lengths_A": [3.868, 14.955, 3.777], "face": "(021)", "cells_in_the_ending": 1, "outer_planes_before_relaxing": "Ge, Ge at 0.4 Å, Sc at 1.1 Å, Sc at 1.4 Å", "on_the_relaxed_bare_face": "each element's outermost atom lies at a depth of 0.0 Å for Ge and 1.0 Å for Sc", "note": "The lattice lengths are the unstrained crystal's, and the bare levels the strained film's.", "bare_work_function_eV": 4.67}, "fit": "2 cells of ScGe₂(021) on 2 of MgI₂(01-11), with [100] along [1-213], in 64.4 Å² and 84 atoms; the film is strained by +3.9% and −4.3% in the plane and −0.1% along its normal", "values": {"electron_barrier_eV": 2.34, "hole_barrier_eV": 1.8, "work_of_separation_J_per_m2": 0.44, "shortest_distance_across_A": 2.75, "interface_dipole_eV": -0.18}, "standard_errors": {}, "definitions": {"electron_barrier_eV": "The substrate's conduction edge less the Fermi level.", "hole_barrier_eV": "The Fermi level less the substrate's valence edge.", "work_of_separation_J_per_m2": "The energy to part the interface into two relaxed slabs, with the film still strained.", "shortest_distance_across_A": "The shortest distance between an atom of the substrate and one of the film.", "interface_dipole_eV": "How far joining raises the film's levels against the substrate's, from where a common vacuum level puts them."}, "search": ["the learned potential PET-MAD, with D3's dispersion, relaxed 32 placings, and has a work of separation of 0.49 J/m² for this one", "MgI₂ ends, before relaxing and in one cell of its face, in MgI, I at 0.6 Å", "ScGe₂ ends, before relaxing and in one cell of its face, in Ge, Ge at 0.4 Å, Sc at 1.1 Å, Sc at 1.4 Å"], "other_endings": [], "bonding": "shortest distance across 2.75 Å (Ge–Mg, the film's atom first); contacts within 1.17 times their covalent radii and 0.7 Å of both atoms' shortest: Ge–Mg 3.1 per nm² at 2.75–2.96 Å, Sc–I 1.6 per nm² at 3.07 Å", "structure": {"cell_A": [[-2.078, 7.755, 0.0], [-8.311, 0.0, 0.0], [0.0, 0.0, 44.8]], "symbols": "I Mg I I Mg I I Mg I I Mg I I Mg I I Mg I I Mg I I Mg I I Mg I I Mg I I Mg I I Mg I Ge Ge Sc Sc Ge Ge Ge Ge Sc Sc Ge Ge Ge Ge Sc Sc Ge Ge Ge Ge Sc Sc Ge Ge Ge Ge Sc Sc Ge Ge Ge Ge Sc Sc Ge Ge Ge Ge Sc Sc Ge Ge Ge Ge Sc Sc Ge Ge", "substrate_atoms": 36, "positions_from_the_learned_potential_A": [[-2.08, 2.5, 6.54], [-8.32, 0.8, 7.35], [-8.31, 6.41, 7.43], [-8.31, 1.0, 10.17], [-8.31, 6.68, 10.33], [-2.08, 4.67, 10.61], [-8.31, 7.04, 13.23], [-2.08, 5.01, 13.52], [-8.31, 2.98, 13.81], [-2.08, 5.37, 16.42], [-8.31, 3.34, 16.71], [-2.08, 1.31, 17.0], [-8.31, 3.69, 19.59], [-2.08, 1.67, 19.87], [-2.09, 7.39, 20.16], [-2.08, 1.99, 22.84], [-4.24, 0.11, 23.21], [-8.17, 5.75, 23.2], [-6.24, 2.5, 6.54], [-4.16, 0.8, 7.35], [-4.16, 6.41, 7.43], [-4.15, 1.0, 10.17], [-4.16, 6.68, 10.33], [-6.23, 4.67, 10.61], [-4.16, 7.04, 13.23], [-6.23, 5.01, 13.52], [-4.16, 2.98, 13.81], [-6.23, 5.37, 16.42], [-4.16, 3.34, 16.71], [-6.23, 1.31, 17.0], [-4.13, 3.72, 19.61], [-6.21, 1.67, 19.86], [-6.19, 7.43, 20.23], [-6.27, 2.12, 22.71], [-10.3, 7.67, 23.01], [-4.13, 5.84, 23.71], [-4.6, 5.21, 38.26], [-8.05, 4.38, 37.72], [-3.5, 7.57, 37.27], [-6.69, 6.76, 36.91], [-9.47, 6.09, 36.35], [-4.35, 5.28, 35.8], [-6.68, 4.69, 34.97], [-0.4, 0.01, 34.5], [-5.17, 7.14, 33.84], [-8.46, 6.3, 33.49], [-2.84, 5.66, 32.85], [-5.98, 4.85, 32.46], [-8.24, 4.3, 31.55], [-4.09, 7.36, 31.16], [-6.78, 6.75, 30.48], [-1.78, 5.91, 30.14], [-4.45, 5.26, 29.48], [-7.59, 4.45, 29.13], [-0.45, 0.01, 28.02], [-5.76, 7.07, 27.63], [-8.44, 6.16, 27.17], [-3.35, 5.48, 26.66], [-6.06, 4.77, 26.55], [-1.22, 3.95, 25.83], [-3.56, 1.34, 38.26], [-7.01, 0.51, 37.72], [-2.46, 3.69, 37.27], [-5.65, 2.88, 36.91], [-8.44, 2.22, 36.35], [-3.31, 1.4, 35.8], [-5.64, 0.81, 34.97], [-1.44, 3.89, 34.5], [-4.13, 3.26, 33.84], [-7.42, 2.43, 33.49], [-1.81, 1.78, 32.85], [-4.94, 0.97, 32.46], [-7.21, 0.42, 31.55], [-3.05, 3.48, 31.16], [-5.72, 2.83, 30.46], [-0.72, 1.99, 30.15], [-3.38, 1.4, 29.49], [-6.55, 0.55, 29.09], [-1.63, 3.85, 28.29], [-4.69, 2.87, 27.53], [-7.49, 2.52, 27.22], [-2.33, 1.61, 26.67], [-5.09, 0.79, 25.93], [-7.79, 0.29, 25.68]], "relaxed_positions_A": [[-2.08, 2.5, 6.54], [-8.32, 0.8, 7.35], [-8.31, 6.41, 7.43], [-8.31, 1.0, 10.17], [-8.31, 6.68, 10.33], [-2.08, 4.67, 10.61], [-8.31, 7.04, 13.23], [-2.08, 5.01, 13.52], [-8.31, 2.98, 13.81], [-2.08, 5.37, 16.42], [-8.31, 3.34, 16.71], [-2.08, 1.31, 17.0], [-8.33, 3.7, 19.59], [-2.1, 1.68, 19.88], [-2.11, 7.4, 20.16], [-2.1, 1.98, 22.89], [-4.26, 0.08, 23.21], [-8.21, 5.73, 23.14], [-6.24, 2.5, 6.54], [-4.16, 0.8, 7.35], [-4.16, 6.41, 7.43], [-4.15, 1.0, 10.17], [-4.16, 6.68, 10.33], [-6.23, 4.67, 10.61], [-4.16, 7.04, 13.23], [-6.23, 5.01, 13.52], [-4.16, 2.98, 13.81], [-6.23, 5.37, 16.42], [-4.16, 3.34, 16.71], [-6.23, 1.31, 17.0], [-4.15, 3.72, 19.62], [-6.22, 1.68, 19.88], [-6.2, 7.43, 20.22], [-6.28, 2.14, 22.73], [-10.31, 7.67, 23.03], [-4.14, 5.81, 23.74], [-4.58, 5.22, 38.3], [-8.04, 4.39, 37.76], [-3.49, 7.57, 37.31], [-6.67, 6.76, 36.95], [-9.46, 6.09, 36.39], [-4.34, 5.28, 35.84], [-6.67, 4.69, 35.01], [-0.39, 0.01, 34.54], [-5.16, 7.14, 33.88], [-8.45, 6.31, 33.53], [-2.83, 5.66, 32.89], [-5.96, 4.85, 32.5], [-8.23, 4.3, 31.58], [-4.08, 7.36, 31.2], [-6.76, 6.74, 30.53], [-1.77, 5.9, 30.18], [-4.49, 5.32, 29.5], [-7.54, 4.45, 29.15], [-0.43, 0.0, 28.05], [-5.69, 7.03, 27.62], [-8.42, 6.16, 27.23], [-3.35, 5.46, 26.68], [-6.11, 4.74, 26.5], [-1.16, 3.94, 25.87], [-3.55, 1.34, 38.3], [-7.0, 0.51, 37.76], [-2.45, 3.69, 37.31], [-5.63, 2.88, 36.95], [-8.42, 2.22, 36.39], [-3.3, 1.4, 35.84], [-5.63, 0.82, 35.01], [-1.43, 3.89, 34.54], [-4.12, 3.26, 33.88], [-7.41, 2.43, 33.53], [-1.79, 1.78, 32.89], [-4.92, 0.98, 32.5], [-7.19, 0.43, 31.58], [-3.04, 3.48, 31.2], [-5.7, 2.84, 30.52], [-0.72, 2.0, 30.2], [-3.41, 1.43, 29.46], [-6.55, 0.56, 29.15], [-1.57, 3.86, 28.3], [-4.68, 2.89, 27.45], [-7.47, 2.51, 27.24], [-2.34, 1.63, 26.72], [-5.12, 0.76, 25.96], [-7.78, 0.26, 25.72]], "largest_force_eV_per_A": 0.022}, "run_times": ["structure search with the learned potential PET-MAD and D3 (84 atoms): 179 s on 16 vCPUs (Intel Xeon).", "r²SCAN+rVV10 potentials and edges of a bulk crystal in our DFT code (3 atoms): 5 s on 16 vCPUs (AMD EPYC).", "HSE06 band edges of a bulk crystal in our DFT code (3 atoms): 6 s on 16 vCPUs (AMD EPYC).", "r²SCAN+rVV10 relaxation of a slab in our DFT code, 3 runs (36 to 84 atoms): 48 to 246 s each on 16 vCPUs (Intel Xeon).", "r²SCAN+rVV10 single point of a slab in our DFT code, 3 runs (36 to 84 atoms): 36 to 208 s each on 16 vCPUs (Intel Xeon)."]}